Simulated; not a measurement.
{"formula": "FrInO2", "space_group": "I-42d", "property": "effective masses", "method": {"name": "r²SCAN without spin–orbit coupling or phonons, as the bare bands' conductivity masses, averaged over each edge's carriers at 300 K", "program": "The DFT code and BoltzTraP2 26.3.1"}, "notes": ["A carrier's mass is the harmonic mean over directions.", "The distance to the next band is the least at one k-point, among the states within 0.1 eV of the edge.", "Spin–orbit coupling on its heavy atoms can change the masses markedly.", "The remaining notes are on the crystal's structure and ground state.", "Nearly all the compounds of Fr from which the hull is built are copies of like elements' compounds, so a missing competing phase is likelier than usual.", "The gap of an oxide of Zn, Cd, In or tetravalent Sn in r²SCAN is often half the real one."], "caution": "Some of these results are doubtful; see the notes after them.", "structure": {"cell": {"a": 6.4, "c": 8.552}, "sites": [["Fr", "4a", 0, 0, 0], ["In", "4b", 0, 0, 0.5], ["O", "8d", 0.3848, 0.25, 0.125]], "relaxed_in": "r²SCAN", "starting_structure": "a guess, made by putting other elements into another crystal's structure, with its cell estimated from like compounds, by learned potentials and a fit to DFT's volumes"}, "values": {"electron_mass_mₑ": 0.3, "electron_masses_by_direction_mₑ": {"in the ab plane": 0.29, "along c": 0.3}, "electron_density_of_states_mass_mₑ": 0.29, "effective_density_of_conduction_states_at_300_K_per_cm3": 3.9e+18, "conduction_bottom_at": "Γ", "distance_to_the_next_conduction_band_eV": 3.37, "hole_mass_mₑ": 4.3, "hole_masses_by_direction_mₑ": {"in the ab plane": 5.8, "along c": 2.8}, "hole_density_of_states_mass_mₑ": 6.6, "effective_density_of_valence_states_at_300_K_per_cm3": 4.3e+20, "valence_top_at": "Γ", "distance_to_the_next_valence_band_eV": 0.04}, "ground_state": {"method": "r²SCAN", "program": "dft", "energy_above_hull_meV_per_atom": 1, "magnetic_order": "none"}, "notes_on_the_results": {"on_the_method": {"known_error": "We have no test on bands as narrow as its holes', whose masses depend strongly on the functional, and whose real carriers often hop as small polarons, while in our tests the electrons' masses of 12 semiconductors were 8% off HSE06's."}}, "run_times": {"this_property": ["r²SCAN single point with band energies, 4 runs (8 atoms, 75 k-points): from 4 s (bands at 1 k-point) to 11 s (bands at 40 k-points) on 4 vCPUs (AMD EPYC), summing to 33 s.", "r²SCAN single point with band energies, 3 runs (8 atoms, 75 k-points): from 11 s to 17 s (both of those: bands at 320 k-points) on 16 vCPUs (AMD EPYC), summing to 40 s.", "BoltzTraP2, band interpolation and Boltzmann transport (8 atoms, 6 bands, 295 irreducible k-points): 13 s on 4 vCPUs (Intel Xeon).", "Together these used 14 vCPU-minutes."]}}